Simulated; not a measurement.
{"series": "Adsorption of N2H4 on the Cl-ended (100) faces of Si and Ge", "what_changes": "the share of Ge", "about": "These values are gathered from the members' own records, and the series may have further members that aren't given here. A pair of members is compared in the methods that have both. The methods disagree on it if two put it in opposite orders, each by more than any stated margin, and it's otherwise too close to tell if one is within that margin. Signs are counted likewise. A percentage is null where the mean size is within the margin. Agreement between methods doesn't show that they're right.", "quantities": [{"quantity": "adsorption energy, in eV", "methods_and_checks": ["Plane-wave PAW DFT, with one adsorbate in a periodic slab's cell. A learned potential proposed the poses, r²SCAN+rVV10 relaxed the best, and the other functionals took its lowest structure, which they relaxed again on metals and left as it was elsewhere, so another form may be lower in them. Each value is for the lowest structure found in which the adsorbate stays whole, counted from the clean slab and the free adsorbate, and is negative for binding. A member that reacted in every start, or in effect in its lowest structure, is missing. Reactions weren't searched for and no barrier was calculated, so a member with no remark on a lower product may be only metastable too. Members can also differ in their cell, as each one's coverage shows, and unlike surfaces in their slab's thickness and in how fully they're ended."], "members": [{"member": "Si(100)-(2×1), with one Cl on each dimer atom", "note": "0.8 per nm²; N bonded to the surface's Si at 1.98 Å, hydrogen-bonded; its class is unchecked against measurements", "r²SCAN+rVV10": -0.4, "rev-vdW-DF2": -0.36, "RPBE-D3": -0.16, "HSE06-D3": -0.34, "ωB97M-V": -0.4}, {"member": "Si₀.₅Ge₀.₅(100)-(2×1), with one Cl on each dimer atom", "note": "0.8 per nm²; N bonded to the surface's Si at 1.96 Å, hydrogen-bonded; its class is unchecked against measurements", "r²SCAN+rVV10": -0.73, "rev-vdW-DF2": -0.67, "RPBE-D3": -0.47, "HSE06-D3": -0.64, "ωB97M-V": -0.68}, {"member": "Ge(100)-(2×1), with one Cl on each dimer atom", "note": "0.8 per nm²; N bonded to the surface's Ge at 2.08 Å, hydrogen-bonded; its class is unchecked against measurements", "r²SCAN+rVV10": -0.68, "rev-vdW-DF2": -0.66, "RPBE-D3": -0.46, "HSE06-D3": -0.59, "ωB97M-V": -0.59}], "agreement": {"margin": 0.05, "all methods": {"on_each_member's_sign": {"agree": 3, "disagree": 0}, "on_each_pair's_order": {"agree": 2, "disagree": 0, "too_close_to_tell": 1}}, "rev-vdW-DF2 against r²SCAN+rVV10": {"on_each_member's_sign": {"agree": 3, "disagree": 0}, "on_each_pair's_order": {"agree": 2, "disagree": 0, "too_close_to_tell": 1}, "mean_difference": 0.04, "mean_absolute_difference_as_percent_of_the_mean_size": 6.6, "mean_absolute_difference_in_changes_between_members_as_percent_of_their_mean_size": 12.1}, "RPBE-D3 against r²SCAN+rVV10": {"on_each_member's_sign": {"agree": 3, "disagree": 0}, "on_each_pair's_order": {"agree": 2, "disagree": 0, "too_close_to_tell": 1}, "mean_difference": 0.24, "mean_absolute_difference_as_percent_of_the_mean_size": 39.8, "mean_absolute_difference_in_changes_between_members_as_percent_of_their_mean_size": 12.1}, "HSE06-D3 against r²SCAN+rVV10": {"on_each_member's_sign": {"agree": 3, "disagree": 0}, "on_each_pair's_order": {"agree": 2, "disagree": 0, "too_close_to_tell": 1}, "mean_difference": 0.08, "mean_absolute_difference_as_percent_of_the_mean_size": 13.3, "mean_absolute_difference_in_changes_between_members_as_percent_of_their_mean_size": 9.1}, "ωB97M-V against r²SCAN+rVV10": {"on_each_member's_sign": {"agree": 3, "disagree": 0}, "on_each_pair's_order": {"agree": 2, "disagree": 0, "too_close_to_tell": 1}, "mean_difference": 0.0467, "mean_absolute_difference_as_percent_of_the_mean_size": 7.7, "mean_absolute_difference_in_changes_between_members_as_percent_of_their_mean_size": 27.3}}}]}